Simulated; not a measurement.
{"reaction": "RhCl(CO)2 + H → Rh(CO)2 + HCl", "what": "Abstraction in the gas: H takes Cl from Rh.", "about": "One reaction of two uncharged molecules in the gas. The first is a precursor for atomic layer or chemical vapour deposition, a fragment of one or the product of its earlier exchanges, and the other a co-reactant, etchant, by-product or radical that it may meet. Such reactions run where doses overlap, and are only analogues of those on a surface. The reaction was listed by rule, so the same pair may react faster in another way, and its molecules may never have been made. Each is taken as a monomer, though some, such as BH3 and many of Al's, dimerise. Formulas show which atoms are joined, and no multiple bonds.", "method": {"program": "PySCF 2.15.1, in Gaussian basis sets with density fitting. Elements beyond Kr have scalar-relativistic core potentials, and lighter ones no relativity.", "search": "The learned potential OrbMol-v2 searched each molecule's shapes, conformers and spins. It sought the path from random guesses with the bonds half made, and by drawing the free molecules together, and followed each saddle down on both sides. Isomers of one complex are taken to interconvert freely.", "structures": "The lowest few forms of each molecule and the lowest path's saddles were relaxed in ωB97X-D3(BJ), in def2-TZVP with def2-SVP on C and H. So were that path's intermediates, and the reactants' complex and the deepest one where the potential binds them by over 34 kJ/mol, in one whole spin. That functional also gave the harmonic vibrations (by finite differences), the dipoles, the Mayer bond orders and the Hirshfeld charges, whose free atoms are spherical, spin-restricted Hartree–Fock ones.", "energies": "Single points on those structures in def2-TZVPD, with no counterpoise correction. ωB97M-V is the main method, and each molecule has the spin that is lowest in it. Open shells are unrestricted, and so is a singlet saddle, pair's complex or molecule with a partly filled d shell, where ωB97X-D3(BJ) finds that lower. Those states were tested for stability only in that functional, from which the others start. The d⁰ molecules of Cr, Ru and Os were tested too, unless a doubt says otherwise, but are taken as open shells only where all four functionals prefer that by 8 kJ/mol or more, since exact exchange favours it. Other singlet molecules are restricted and untested. r²SCAN has no exact exchange, and usually puts barriers too low. Spin–orbit coupling is left out, but for the levels of free O, OH and halogen atoms, which are from separate first-order PBE0 runs in our DFT code.", "CCSD(T)": "On restricted Hartree–Fock orbitals with a frozen core, in def2-TZVPP, plus MP2's change on going to def2-QZVPP. It isn't extrapolated to a complete basis. Transition metals' outer s and p shells, and the d shells of Ga to Br and In to I, are correlated in these valence bases with no counterpoise correction, which overbinds their saddles and complexes (by up to 26 kJ/mol, or 39%, in a few tests in MP2).", "thermal_terms": "Ideal gases at 1 bar, of rigid rotors with unscaled harmonic vibrations, each in one conformer. The entropy of modes under about 100 cm⁻¹ is damped by Grimme's formula. All the methods share these terms.", "rates": "Transition-state theory from the free reactants over each saddle, with Eckart's tunnelling. That is in series with their meeting, as hard spheres 5 Å across, and with the products' parting, by detailed balance with such a meeting (or for a single product, with its falling apart at kT/h). They're forward rates, in the limit of high pressure, with any complex in a steady state. An error of 10 kJ/mol changes one eightfold at 300 °C. The shared entropies' error can be tenfold too, and isn't in the spread."}, "known_errors": ["Against measurements on small molecules, ωB97M-V missed three of our five marks. Its reaction enthalpies are off by 7 kJ/mol on average (8%) in 27 cases with no transition metal, which passed, and by 20 (24%) in 14 with one, which missed. Its 16 rates of abstraction are off threefold on average, which passed. Its 12 other rates are off twentyfold, and their changes between like cases by 106%, which missed. The worst are its only two of transition metals: Ti(NMe2)4 with NH3 is ten million times too slow, for no known reason, and Fe(CO)4 with H2, which changes spin, 20,000 times too fast. Its 20 activation energies are off by 7 kJ/mol (42%), which missed. In that order CCSD(T), which lacks that Ti case, is off by 6%, 16%, elevenfold, eightfold and 21%. Four more cases have no calculated rate. Nearly all the rates are of silanes and germanes, and none is of Mo, W, Ru, Rh or Ir, nor of an exchange between centres, a silylation, an addition to an oxo or a transfer of O.", "In 47 random cases with a rate, most of them small, a separate search from other random starts gave one over ten times higher in 1 (2%), by 300,000 times, and over ten times lower in 2.", "DFT refines only the potential's lowest saddle for a stage, unless that fails. "], "molecules": {"RhCl(CO)2": {"spin": "singlet", "reacting_bonds": ["Rh–Cl 2.24 Å, order 0.84"], "charges_e": ["Rh +0.27"], "dipole_D": 3.4, "symmetry_number": 1}, "H": {"spin": "doublet", "dipole_D": 0.0, "symmetry_number": 1}, "Rh(CO)2": {"spin": "doublet", "charges_e": ["Rh +0.03"], "dipole_D": 0.02, "symmetry_number": 2}, "HCl": {"spin": "singlet", "reacting_bonds": ["H–Cl 1.28 Å, order 0.99"], "dipole_D": 1.26, "symmetry_number": 1}}, "reaction_enthalpy_at_298_K_kJ_mol": {"ωB97M-V": -79.4, "PW6B95-D3(BJ)": -76.9, "PBE0-D3(BJ)": -59.8, "r²SCAN-D4": -29.4, "CCSD(T)": -54.2, "range": "50.0 kJ/mol, 83% of their mean size", "signs": "agree"}, "of_which_zero_point_kJ_mol": 10.5, "reaction_entropy_at_298_K_J_mol_K": 30.7, "ωB97M-V_reaction_free_energy_at_1_bar_kJ_mol": {"100 °C": -90.7, "200 °C": -93.4, "300 °C": -95.8, "400 °C": -98.1}, "paths": [{"whole_spin": "doublet", "tries": 264, "path": "The lowest found. A lower one may exist.", "stages": [{"saddle_between": "an intermediate with both the old and the new bonds and the products' complex, by descents in DFT", "imaginary_mode_cm-1": "250i", "enthalpy_over_the_free_reactants_at_298_K_kJ_mol": {"ωB97M-V": -115.1, "PW6B95-D3(BJ)": -113.0, "PBE0-D3(BJ)": -110.3, "r²SCAN-D4": -108.3, "CCSD(T)": -112.5, "range": "6.8 kJ/mol, 6% of their mean size", "signs": "agree"}, "of_which_zero_point_kJ_mol": 11.7, "entropy_at_298_K_J_mol_K": -75.1, "parting": ["Rh–Cl 2.55 Å, order 0.33"], "forming": ["H–Cl 1.31 Å, order 0.88"], "charge_on_the_first_reactants_atoms_e": -0.12, "spin_on_them": 1.0, "structure_Å": "Rh 0.00 0.00 0.00; C -0.72 1.71 0.40; O -1.16 2.76 0.49; C -0.20 0.07 -1.87; O -0.36 0.27 -2.99; Cl 1.43 -0.93 1.90; H 1.91 0.01 1.11"}], "lowest_complexes_found": [{"what": "the reactants' complex", "enthalpy_over_the_free_reactants_at_298_K_kJ_mol": {"ωB97M-V": -179.8, "PW6B95-D3(BJ)": -164.6, "PBE0-D3(BJ)": -158.1, "r²SCAN-D4": -160.7, "range": "21.7 kJ/mol, 13% of their mean size", "signs": "agree"}, "entropy_at_298_K_J_mol_K": -95.9, "parting": ["Rh–Cl 2.32 Å, order 0.93"], "forming": ["H–Cl 3.74 Å, order 0.04"], "other_bonds_between_the_two": ["Rh–H 1.56 Å, order 0.92"], "charge_on_the_first_reactants_atoms_e": 0.08, "spin_on_them": 0.97}]}], "rates": {"°C": [100, 200, 300, 400], "log10_rate_constant_cm3_per_molecule_and_s": {"ωB97M-V": [-8.7, -8.6, -8.6, -8.5], "PW6B95-D3(BJ)": [-8.7, -8.6, -8.6, -8.5], "PBE0-D3(BJ)": [-8.7, -8.6, -8.6, -8.5], "r²SCAN-D4": [-8.7, -8.6, -8.6, -8.5], "CCSD(T)": [-8.7, -8.6, -8.6, -8.5], "range": [0.0, 0.0, 0.0, 0.0]}, "ωB97M-V_log10_chance_per_collision": [0.0, 0.0, 0.0, 0.0], "ωB97M-V_limited_at_300_°C_by": "the reactants' meeting, so this is only a ceiling, and the need to line up can make the real rate far lower", "ωB97M-V_tunnelling_factor_at_the_highest_saddle": [1.0, 1.0, 1.0, 1.0]}, "doubts": ["Some of these results are doubtful; see the notes after them."], "notes_on_the_results": {"doubts": ["In DFT the doublet path stops at an intermediate, and the rest of the way wasn't followed, so a higher saddle may have been missed.", "Its highest saddle lies below the free reactants in electronic energy, where transition-state theory overstates the rate. No barrier was sought on the way into the complex before it."]}, "run_times": ["search over shapes, conformers and spins, with the learned potential OrbMol-v2, 3 runs (2 to 6 atoms): 10 to 26 s each on 4 vCPUs (AMD EPYC, Intel Xeon).", "ωB97X-D3(BJ) relaxations and vibrations, and single points in four functionals, in PySCF, 2 runs (5 to 6 atoms): 289 to 1,873 s each on 16 vCPUs (AMD EPYC, Intel Xeon).", "ωB97X-D3(BJ) relaxations and vibrations, and single points in four functionals, in PySCF, 2 runs (1 to 2 atoms): 3 to 8 s each on 4 vCPUs (AMD EPYC).", "search for a reaction's path, with the learned potential OrbMol-v2, 2 runs (7 atoms): 138 to 237 s each on 16 vCPUs (AMD EPYC).", "ωB97X-D3(BJ) saddle search and vibrations, and single points in four functionals, in PySCF (7 atoms): 1,505 s on 8 vCPUs (AMD EPYC).", "ωB97X-D3(BJ) relaxation of a complex, its vibrations, and single points in four functionals, in PySCF (7 atoms): 704 s on 8 vCPUs (AMD EPYC).", "CCSD(T) in a triple-zeta basis, and MP2 in that and a quadruple-zeta one, in PySCF (7 atoms): 3,847 s on 16 vCPUs (AMD EPYC).", "CCSD(T) in a triple-zeta basis, and MP2 in that and a quadruple-zeta one, in PySCF, 2 runs (5 to 6 atoms): 564 to 988 s each on 8 vCPUs (AMD EPYC).", "CCSD(T) in a triple-zeta basis, and MP2 in that and a quadruple-zeta one, in PySCF, 2 runs (1 to 2 atoms): 2 to 4 s each on 4 vCPUs (AMD EPYC)."]}